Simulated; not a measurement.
{"formula": "Sm2SiAt2", "space_group": "R-3m", "property": "band gap", "method": {"name": "HSE06, without phonons or spin–orbit coupling", "program": "our DFT code", "known_error": "We have no test on a narrow gap among heavy atoms with 4f electrons in the core, and in our tests on 56 compounds of Tl, Pb or Bi, HSE06 without spin–orbit coupling missed the measured gap by 0.5 eV on average, and was usually too wide."}, "notes": ["Real 4f levels can lie within the gap, and absorb light below it.", "The gap with spin–orbit coupling isn't calculated, since our PAW files with 4f electrons in the core are only scalar-relativistic.", "Coordinates of k are in the reciprocal axes of the conventional cell.", "The remaining notes are on the crystal's structure and ground state.", "Nearly all the compounds of At from which the hull is built are copies of like elements' compounds, so a missing competing phase is likelier than usual.", "Sm is calculated as trivalent, with its 4f electrons held in the core, so their moment and levels are left out. Its PAW file is pslibrary's, regenerated with an added f projector that was set by agreement with VASP."], "caution": "Some of these results are doubtful; see the notes after them.", "structure": {"cell": {"a": 4.31, "c": 32.753}, "sites": [["Sm", "6c", 0, 0, 0.3819], ["Si", "3a", 0, 0, 0], ["At", "6c", 0, 0, 0.2194]], "relaxed_in": "r²SCAN+rVV10", "starting_structure": "a guess, made by putting other elements into another crystal's structure, with its cell estimated from like compounds, by learned potentials and a fit to DFT's volumes"}, "values": {"band_gap_eV": 0.33, "gap_type": "indirect", "valence_top_at": "Γ", "conduction_bottom_at": "zone-boundary point k = (0.5, 0, 0.5)", "least_direct_gap_eV": 0.67, "least_direct_gap_at": "zone-boundary point k = (0.5, 0, 0.5)", "band_gap_with_spin_orbit_eV": null}, "ground_state": {"method": "r²SCAN+rVV10", "program": "our DFT code", "energy_above_hull_meV_per_atom": 0, "band_gap_eV": 0.14, "magnetic_order_without_4f_moments": "none"}, "notes_on_the_results": {"notes": ["Spin–orbit coupling, which is left out, may narrow this gap, or close or invert one so narrow.", "The remaining notes are on the crystal's structure and ground state.", "Sm's empty 4f level may really lie below the conduction band, and narrow the gap. Spin–orbit coupling, left out unless a result names it, is strong in At. In our r²SCAN tests it raised four astatides' formation energies by 0.2 eV per At atom, lowered KAtF₄'s by as much, and narrowed the astatides' gaps by up to 0.9 eV.", "A further run in VASP shows that spin–orbit coupling may open, close or invert a gap in the ground state."]}, "run_times": {"this_property": ["Our DFT code, HSE06 single point with band energies, 2 runs (5 atoms, 100 k-points): 38 s (bands at 3 k-points) and 7.6 min (bands at 6 k-points) on 16 vCPUs."]}}